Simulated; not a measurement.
{"material": "Pnma ZrPtGe(001) on P6₃/mmc WSe₂(0001)", "family": "metals on semiconductors and insulators", "design": {"substrate": "WSe2", "film": "ZrPtGe", "fit": 1}, "method": "One abrupt interface between two stoichiometric slabs in vacuum, at 0 K, with the film strained to the substrate. Indices are on the axes of each space group's standard setting. Each crystal was relaxed beforehand in r²SCAN+rVV10 in VASP. The learned potential PET-MAD ranked its faces and endings, and with D3 chose the arrangement, and but for magnetic metals and some other magnets set the film's thinning and inner displacements and each slab's far face, which DFT holds as they are. r²SCAN+rVV10 in our DFT code (PAW, 480 eV, dipole correction) relaxed up to 6 Å on each side of the interface, and the same atoms of each slab alone, for up to three pairs of endings. The values are those of the pair with the highest work of separation less the cost of its two cuts, which is the potential's less what the bare slabs gain in DFT. Band edges are those of the unstrained bulk crystals in HSE06, plus any spin–orbit shift from r²SCAN in VASP, lined up by the atoms' potentials in each slab's middle, and followed to the interface along any field there.", "check_against_measurements": {"summary": "The barriers were compared with published measurements on 249 pairs, whatever face was measured and with a pair's two barriers related by its measured gap, and were 0.45 eV off for electrons and 0.53 for holes (root mean square), with the largest misses on wide gaps. Their differences between two substrates under one metal beat predicting none, though for electrons only narrowly without the gaps of over 5 eV, but those between two metals on one substrate didn't: they were 0.44 eV off against 0.38, though 70% of those measured at 0.2 eV or more had the right sign. The works were compared with those of 62 pairs, mostly from liquid drops on ceramics or glass and then raised by 28% (the median by which the solid metals' calculated surface energies exceed their liquids' measured surface tensions), and were 0.76 J/m² too high on average, most of all on nitrides, SiC and diamond, and their differences were worse than predicting none (1.04 against 0.54 J/m²). The dipole is unchecked. Where two metals' barriers were calculated to differ by 0.65 eV or more, the measured difference was typically a third of that, so a ranking of metals is the calculation's, and may not hold in real contacts. The 25 electron barriers that were calculated at 0.6 eV or less, with 1.5 eV or more for holes, were 0.5 eV too low on average. About a fifth of the library was added after this comparison: most of its magnets, ordered alloys and semimetals, every crystal of over 24 atoms, and those with Pr, Nd or a noble gas. Eleven electron barriers with those metals, seven of them Cr's, were then 0.77 eV off, or 0.43 without Cr on BN, which was 2.2 eV too low. Three more were stopped unfinished.", "properties": {"electron barrier": {"bar": "missed, with an error in a change of substrate of 0.63 eV, against a bar of 0.40 and 1.31 for predicting no change", "least_change_taken_as_resolved": "0.65 eV"}, "hole barrier": {"bar": "missed, with an error in a change of substrate of 0.80 eV, against a bar of 0.40 and 1.71 for predicting no change", "least_change_taken_as_resolved": "0.8 eV"}}, "failed": {"a barrier's change between two metals on one substrate": "an error of 0.44 eV, against a bar of 0.40 and 0.38 for predicting no change", "work of separation": "an error in a change of 1.04 J/m², against a bar of 0.45 and 0.54 for predicting no change"}}, "known_limit": "Against measurements of liquid metals on crystals with a gap, this method's works of separation did worse than predicting no change. They are those of ideal, clean faces, and can be many times the measured ones, above all on diamond, SiC and nitrides.", "warnings": ["Nothing tests how far the two crystals would react in time, or whether this interface could be grown. Other faces, endings or oxygen contents can give very different values."], "substrate": {"formula": "WSe2", "space_group": "P6_3/mmc", "lattice_lengths_A": [3.299, 3.299, 13.083], "face": "(0001)", "cells_in_the_ending": 1, "outer_planes_before_relaxing": "Se, W at 1.7 Å", "on_the_relaxed_bare_face": "each element's outermost atom lies at a depth of 0.0 Å for Se and 1.7 Å for W", "hse06_gap_eV": 1.42, "r2scan_rvv10_gap_without_spin_orbit_coupling_eV": 1.12, "spin_orbit_coupling_included": true, "bare_ionisation_energy_eV": 5.12, "bare_electron_affinity_eV": 3.7}, "film": {"formula": "ZrPtGe", "space_group": "Pnma", "lattice_lengths_A": [6.677, 3.977, 7.685], "face": "(001)", "cells_in_the_ending": 1, "outer_planes_before_relaxing": "Pt, Ge at 0.4 Å, Zr at 0.9 Å, Zr at 1.9 Å", "on_the_relaxed_bare_face": "each element's outermost atom lies at a depth of 0.0 Å for Ge, 0.0 Å for Pt and 0.7 Å for Zr", "note": "The lattice lengths are the unstrained crystal's, and the bare levels the strained film's.", "bare_work_function_eV": 4.5}, "fit": "3 cells of ZrPtGe(001) on 8 of WSe₂(0001), with [100] along [11-20], in 75.4 Å² and 150 atoms; the film is strained by −1.2% and −4.2% in the plane and +2.7% along its normal", "values": {"electron_barrier_eV": 0.45, "hole_barrier_eV": 0.96, "work_of_separation_J_per_m2": 0.74, "shortest_distance_across_A": 2.6, "interface_dipole_eV": 0.35}, "standard_errors": {}, "definitions": {"electron_barrier_eV": "The substrate's conduction edge less the Fermi level.", "hole_barrier_eV": "The Fermi level less the substrate's valence edge.", "work_of_separation_J_per_m2": "The energy to part the interface into two relaxed slabs, with the film still strained.", "shortest_distance_across_A": "The shortest distance between an atom of the substrate and one of the film.", "interface_dipole_eV": "How far joining raises the film's levels against the substrate's, from where a common vacuum level puts them."}, "search": ["the learned potential PET-MAD, with D3's dispersion, relaxed 48 placings of 3 pairs of endings, and has a work of separation of 0.95 J/m² for this one", "WSe₂ ends, before relaxing and in one cell of its face, in Se, W at 1.7 Å", "ZrPtGe ends, before relaxing and in one cell of its face, in Pt, Ge at 0.4 Å, Zr at 0.9 Å, Zr at 1.9 Å"], "other_endings": ["in the same DFT with ZrPtGe ending in Pt, Pt at 1.0 Å, Ge at 1.4 Å, Zr at 1.9 Å, which ranks 0.20 J/m² behind: electron barrier 0.56 eV, hole barrier 0.86 eV, dipole +0.46 eV and work of separation 0.66 J/m², with a bare work function of 4.72 eV for ZrPtGe and Pt–Se nearest across (its joined cell's furthest atom, of Pt, moved 0.99 Å)", "in the same DFT with ZrPtGe ending in Ge, Zr at 0.5 Å, Zr at 1.5 Å, Ge at 2.0 Å, which ranks 0.37 J/m² behind: electron barrier 0.31 eV, hole barrier 1.10 eV, dipole −0.13 eV and work of separation 0.49 J/m², with a bare work function of 3.88 eV for ZrPtGe and Ge–Se nearest across (its joined cell's furthest atom, of Ge, moved 0.26 Å)"], "bonding": "shortest distance across 2.60 Å (Pt–Se, the film's atom first); contacts within 1.17 times their covalent radii and 0.7 Å of both atoms' shortest: Pt–Se 4.0 per nm² at 2.60–2.63 Å, Zr–Se 4.0 per nm² at 3.23–3.36 Å", "structure": {"cell_A": [[6.599, 0.0, 0.0], [0.0, 11.429, 0.0], [0.0, 0.0, 50.4]], "symbols": "Se W Se Se W Se Se W Se Se W Se Se W Se Se W Se Se W Se Se W Se Se W Se Se W Se Se W Se Se W Se Se W Se Se W Se Se W Se Se W Se Se W Se Se W Se Se W Se Se W Se Se W Se Se W Se Se W Se Se W Se Se W Se Se W Se Se W Se Se W Se Se W Se Se W Se Se W Se Se W Se Pt Ge Zr Zr Ge Pt Pt Ge Zr Zr Ge Pt Pt Ge Zr Zr Ge Pt Pt Ge Zr Zr Ge Pt Pt Ge Zr Zr Ge Pt Pt Ge Zr Zr Ge Pt Pt Ge Zr Zr Ge Pt Pt Ge Zr Zr Ge Pt Pt Ge Zr Zr Ge Pt", "substrate_atoms": 96, "positions_from_the_learned_potential_A": [[1.66, 0.95, 7.2], [0.0, 1.9, 8.87], [1.65, 0.95, 10.53], [6.6, 1.9, 13.84], [1.65, 0.95, 15.51], [6.6, 1.9, 17.18], [1.65, 0.95, 20.38], [6.6, 1.9, 22.05], [1.65, 0.95, 23.72], [6.56, 1.9, 27.04], [1.61, 0.97, 28.71], [6.54, 1.92, 30.4], [4.96, 0.95, 7.2], [3.3, 1.9, 8.87], [4.95, 0.95, 10.53], [3.3, 1.9, 13.84], [4.95, 0.95, 15.51], [3.3, 1.9, 17.18], [4.95, 0.95, 20.38], [3.3, 1.9, 22.05], [4.95, 0.95, 23.72], [3.27, 1.9, 27.05], [4.92, 0.93, 28.71], [3.27, 1.9, 30.35], [3.31, 3.8, 7.2], [1.65, 4.76, 8.87], [3.3, 3.8, 10.53], [1.65, 4.76, 13.84], [3.3, 3.81, 15.51], [1.65, 4.76, 17.18], [3.3, 3.81, 20.38], [1.65, 4.76, 22.05], [3.3, 3.81, 23.72], [1.63, 4.73, 27.01], [3.28, 3.82, 28.7], [1.61, 4.74, 30.36], [1.66, 6.66, 7.2], [0.0, 7.61, 8.87], [1.65, 6.66, 10.53], [6.6, 7.62, 13.84], [1.65, 6.67, 15.51], [6.6, 7.62, 17.18], [1.65, 6.67, 20.38], [6.6, 7.62, 22.05], [1.65, 6.67, 23.72], [0.01, 7.63, 26.99], [1.63, 6.65, 28.66], [0.03, 7.63, 30.35], [0.01, 3.8, 7.2], [4.95, 4.76, 8.87], [0.0, 3.8, 10.53], [4.95, 4.76, 13.84], [6.6, 3.81, 15.51], [4.95, 4.76, 17.18], [6.6, 3.81, 20.38], [4.95, 4.76, 22.05], [6.6, 3.81, 23.72], [4.93, 4.76, 27.01], [6.56, 3.82, 28.69], [4.94, 4.81, 30.34], [4.96, 6.66, 7.2], [3.3, 7.61, 8.87], [4.95, 6.66, 10.53], [3.3, 7.62, 13.84], [4.95, 6.67, 15.51], [3.3, 7.62, 17.18], [4.95, 6.67, 20.38], [3.3, 7.62, 22.05], [4.95, 6.67, 23.72], [3.29, 7.62, 27.0], [4.97, 6.68, 28.66], [3.29, 7.61, 30.25], [3.31, 9.52, 7.2], [1.65, 10.47, 8.87], [3.3, 9.52, 10.53], [1.65, 10.48, 13.84], [3.3, 9.52, 15.51], [1.65, 10.48, 17.18], [3.3, 9.52, 20.38], [1.65, 10.48, 22.05], [3.3, 9.52, 23.72], [1.63, 10.51, 27.02], [3.28, 9.54, 28.68], [1.6, 10.5, 30.35], [0.01, 9.52, 7.2], [4.95, 10.47, 8.87], [0.0, 9.52, 10.53], [4.95, 10.48, 13.84], [6.6, 9.52, 15.51], [4.95, 10.48, 17.18], [6.6, 9.52, 20.38], [4.95, 10.48, 22.05], [6.6, 9.52, 23.72], [4.94, 10.48, 27.02], [6.59, 9.52, 28.68], [4.95, 10.43, 30.36], [4.49, 0.01, 43.19], [0.45, 0.01, 43.2], [2.31, 1.91, 42.53], [5.7, 1.91, 41.52], [3.68, 0.0, 40.89], [1.13, 0.01, 40.58], [3.05, 1.91, 39.45], [0.51, 1.91, 39.05], [5.22, 0.01, 38.6], [1.91, 0.0, 37.47], [3.81, 1.91, 37.03], [6.36, 1.91, 36.61], [4.45, 0.0, 35.54], [0.38, 11.43, 35.14], [2.34, 1.91, 34.64], [5.66, 1.9, 33.46], [3.67, 0.08, 33.07], [1.15, 11.24, 32.81], [4.49, 3.82, 43.19], [0.45, 3.82, 43.2], [2.31, 5.72, 42.53], [5.7, 5.72, 41.52], [3.68, 3.81, 40.89], [1.13, 3.82, 40.58], [3.05, 5.72, 39.45], [0.51, 5.72, 39.05], [5.22, 3.82, 38.6], [1.9, 3.82, 37.46], [3.81, 5.72, 37.03], [6.36, 5.72, 36.61], [4.46, 3.82, 35.54], [0.38, 3.82, 35.12], [2.36, 5.76, 34.6], [5.55, 5.7, 33.46], [3.72, 3.75, 33.08], [1.21, 3.96, 32.81], [4.49, 7.63, 43.19], [0.45, 7.63, 43.2], [2.31, 9.53, 42.53], [5.7, 9.53, 41.52], [3.68, 7.62, 40.89], [1.13, 7.62, 40.58], [3.05, 9.53, 39.45], [0.51, 9.53, 39.05], [5.22, 7.63, 38.6], [1.9, 7.63, 37.46], [3.81, 9.53, 37.03], [6.36, 9.53, 36.61], [4.44, 7.63, 35.52], [0.35, 7.62, 35.14], [2.36, 9.5, 34.62], [5.52, 9.57, 33.45], [3.64, 7.62, 33.0], [1.0, 7.72, 32.78]], "relaxed_positions_A": [[1.66, 0.95, 7.2], [0.0, 1.9, 8.87], [1.65, 0.95, 10.53], [6.6, 1.9, 13.84], [1.65, 0.95, 15.51], [6.6, 1.9, 17.18], [1.65, 0.95, 20.38], [6.6, 1.9, 22.05], [1.65, 0.95, 23.72], [6.57, 1.89, 27.0], [1.62, 0.97, 28.67], [6.56, 1.91, 30.38], [4.96, 0.95, 7.2], [3.3, 1.9, 8.87], [4.95, 0.95, 10.53], [3.3, 1.9, 13.84], [4.95, 0.95, 15.51], [3.3, 1.9, 17.18], [4.95, 0.95, 20.38], [3.3, 1.9, 22.05], [4.95, 0.95, 23.72], [3.3, 1.9, 27.01], [4.94, 0.92, 28.68], [3.29, 1.91, 30.32], [3.31, 3.8, 7.2], [1.65, 4.76, 8.87], [3.3, 3.8, 10.53], [1.65, 4.76, 13.84], [3.3, 3.81, 15.51], [1.65, 4.76, 17.18], [3.3, 3.81, 20.38], [1.65, 4.76, 22.05], [3.3, 3.81, 23.72], [1.65, 4.71, 26.97], [3.3, 3.81, 28.66], [1.62, 4.74, 30.33], [1.66, 6.66, 7.2], [0.0, 7.61, 8.87], [1.65, 6.66, 10.53], [6.6, 7.62, 13.84], [1.65, 6.67, 15.51], [6.6, 7.62, 17.18], [1.65, 6.67, 20.38], [6.6, 7.62, 22.05], [1.65, 6.67, 23.72], [0.04, 7.62, 26.94], [1.66, 6.64, 28.6], [0.08, 7.62, 30.32], [0.01, 3.8, 7.2], [4.95, 4.76, 8.87], [0.0, 3.8, 10.53], [4.95, 4.76, 13.84], [6.6, 3.81, 15.51], [4.95, 4.76, 17.18], [6.6, 3.81, 20.38], [4.95, 4.76, 22.05], [6.6, 3.81, 23.72], [4.94, 4.76, 26.97], [6.58, 3.8, 28.65], [4.97, 4.82, 30.31], [4.96, 6.66, 7.2], [3.3, 7.61, 8.87], [4.95, 6.66, 10.53], [3.3, 7.62, 13.84], [4.95, 6.67, 15.51], [3.3, 7.62, 17.18], [4.95, 6.67, 20.38], [3.3, 7.62, 22.05], [4.95, 6.67, 23.72], [3.32, 7.63, 26.95], [4.99, 6.68, 28.61], [3.31, 7.6, 30.21], [3.31, 9.52, 7.2], [1.65, 10.47, 8.87], [3.3, 9.52, 10.53], [1.65, 10.48, 13.84], [3.3, 9.52, 15.51], [1.65, 10.48, 17.18], [3.3, 9.52, 20.38], [1.65, 10.48, 22.05], [3.3, 9.52, 23.72], [1.65, 10.51, 26.97], [3.29, 9.53, 28.63], [1.62, 10.49, 30.33], [0.01, 9.52, 7.2], [4.95, 10.47, 8.87], [0.0, 9.52, 10.53], [4.95, 10.48, 13.84], [6.6, 9.52, 15.51], [4.95, 10.48, 17.18], [6.6, 9.52, 20.38], [4.95, 10.48, 22.05], [6.6, 9.52, 23.72], [4.95, 10.48, 26.98], [6.62, 9.52, 28.62], [4.97, 10.41, 30.32], [4.48, 0.01, 43.2], [0.43, 0.01, 43.21], [2.29, 1.92, 42.54], [5.68, 1.92, 41.53], [3.66, 0.01, 40.9], [1.11, 0.01, 40.59], [3.03, 1.92, 39.47], [0.49, 1.92, 39.06], [5.2, 0.01, 38.61], [1.88, 0.01, 37.46], [3.8, 1.92, 37.05], [6.36, 1.92, 36.61], [4.44, 0.01, 35.56], [0.37, 11.44, 35.13], [2.35, 1.92, 34.67], [5.65, 1.91, 33.48], [3.66, 0.08, 33.09], [1.13, 11.27, 32.79], [4.48, 3.82, 43.2], [0.43, 3.82, 43.21], [2.29, 5.73, 42.54], [5.68, 5.73, 41.53], [3.66, 3.82, 40.9], [1.11, 3.82, 40.59], [3.03, 5.73, 39.47], [0.49, 5.73, 39.06], [5.2, 3.82, 38.61], [1.88, 3.83, 37.46], [3.8, 5.73, 37.05], [6.35, 5.72, 36.61], [4.44, 3.82, 35.56], [0.37, 3.83, 35.13], [2.34, 5.75, 34.64], [5.53, 5.71, 33.5], [3.7, 3.76, 33.1], [1.16, 3.96, 32.8], [4.48, 7.63, 43.2], [0.43, 7.63, 43.21], [2.29, 9.54, 42.54], [5.68, 9.54, 41.53], [3.66, 7.63, 40.9], [1.11, 7.63, 40.59], [3.03, 9.54, 39.47], [0.49, 9.54, 39.06], [5.2, 7.63, 38.61], [1.88, 7.63, 37.46], [3.8, 9.53, 37.05], [6.36, 9.54, 36.61], [4.41, 7.63, 35.53], [0.34, 7.63, 35.14], [2.33, 9.51, 34.65], [5.49, 9.56, 33.49], [3.6, 7.62, 33.01], [0.95, 7.68, 32.76]], "largest_force_eV_per_A": 0.025}, "run_times": ["structure search with the learned potential PET-MAD and D3 (150 atoms): 152 s on 16 vCPUs (Intel Xeon).", "r²SCAN+rVV10 potentials and edges of a bulk crystal in our DFT code (6 atoms): 6 s on 16 vCPUs (AMD EPYC).", "HSE06 band edges of a bulk crystal in our DFT code (6 atoms): 15 s on 16 vCPUs (AMD EPYC).", "r²SCAN+rVV10 relaxation of a slab in our DFT code, 7 runs (54 to 150 atoms): 79 to 1,663 s each on 16 vCPUs (AMD EPYC, Intel Xeon).", "r²SCAN+rVV10 single point of a slab in our DFT code, 3 runs (150 atoms): 342 to 1,181 s each on 60 vCPUs (AMD EPYC, Intel Xeon).", "r²SCAN+rVV10 single point of a slab in our DFT code, 4 runs (54 to 96 atoms): 53 to 290 s each on 16 vCPUs (Intel Xeon)."]}